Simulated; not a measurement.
{"formula": "LaMg4Zn", "space_group": "P-62m", "property": "plasma frequency and Fermi velocity", "method": {"name": "r²SCAN", "program": "The DFT code and BoltzTraP2 26.3.1", "known_error": "In our tests on 28 metals, its plasma frequencies missed the measured ones by 13% in the median and were mostly too high, most of all in the magnets Fe and FeSn, at 1.7 and 2.6 times the measured."}, "notes": ["BoltzTraP2 interpolated the bands from 1885 irreducible k-points. The sums over the Fermi surface are at 300 K, without spin–orbit coupling. The plasma frequency is Drude's, unscreened. All electrons are taken to have one mean free path λ, which isn't calculated. Correlations that make electrons heavier are left out."], "caution": "The crystal's structure or ground state is in some doubt; see the notes after the results.", "values": {"plasma_frequency_eV": 2.93, "rms_fermi_velocity_1e5_m_per_s": 4.68, "resistivity_times_mean_free_path_1e-16_ohm_m2": 28.3, "lowest_plasma_frequency_eV": 1.92, "highest_plasma_frequency_eV": 4.29, "resistivity_times_mean_free_path_along_best_axis_1e-16_ohm_m2": 13.9, "resistivity_times_mean_free_path_along_worst_axis_1e-16_ohm_m2": 58.4}, "structure": {"cell": {"a": 10.342, "c": 4.647}, "sites": [["La", "3f", 0.4026, 0, 0], ["Mg", "3f", 0.7405, 0, 0], ["Mg", "3g", 0.1674, 0, 0.5], ["Mg", "6k", 0.1819, 0.7033, 0.5], ["Zn", "1a", 0, 0, 0], ["Zn", "2c", "1/3", "2/3", 0]], "relaxed_in": "r²SCAN", "starting_structure": "a guess, made by putting other elements into another crystal's structure, and relaxing or resizing it with learned potentials"}, "ground_state": {"method": "r²SCAN", "program": "dft", "energy_above_hull_meV_per_atom": 2, "magnetic_order": "none"}, "notes_on_the_results": {"notes": ["The plasma frequency is 1.92 eV in the ab plane and 4.29 along c, with a root mean square of 2.93. On their own k-mesh, these sums have 0.36 states per eV and atom at the Fermi level.", "The resistivity times λ is 58.4 × 10⁻¹⁶ Ω m² in the ab plane and 13.9 along c, with a harmonic mean of 28.3.", "The remaining notes are on the crystal's structure and ground state.", "Learned potentials relaxed some other structures of this formula and put them higher, and DFT didn't calculate them, so one may still be lower."]}, "run_times": {"this_property": ["r²SCAN single point with band energies, 12 runs (18 atoms, 144 k-points): from 16 s (bands at 30 k-points) to 1.9 min (bands at 942 k-points) on 16 vCPUs (AMD EPYC), summing to 13 min.", "BoltzTraP2, band interpolation and Boltzmann transport, 6 runs (18 atoms): from 2 s (10 bands, 30 irreducible k-points) to 35 s (11 bands, 1,885 irreducible k-points) on 4 vCPUs (AMD EPYC), summing to 54 s.", "Together these used 3.6 vCPU-hours."]}}